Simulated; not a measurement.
{"material": "F-43m AlP(100) on Pnma Sb₂Se₃(100)", "family": "junctions of semiconductors and insulators", "design": {"substrate": "Sb2Se3", "film": "AlP", "fit": 1}, "method": "One abrupt interface between two stoichiometric slabs in vacuum, at 0 K, with the film strained to the substrate. Each crystal was relaxed beforehand in r²SCAN+rVV10 in VASP. The learned potential PET-MAD ranked its faces and endings, and with D3 chose the arrangement, and but for a ferromagnet set the film's thinning and inner displacements and each slab's far face, which DFT holds as they are. r²SCAN+rVV10 in our DFT code (PAW, 480 eV, dipole correction) relaxed up to 6 Å on each side of the interface, and the same atoms of each slab alone, for up to three pairs of endings. The values are those of the pair with the highest work of separation less what its two cuts cost in the potential. Band edges are those of the unstrained bulk crystals in HSE06, plus any spin–orbit shift from r²SCAN in VASP, lined up by the atoms' potentials in each slab's middle, and followed to the interface along any field there.", "check_against_measurements": {"summary": "The valence offsets were compared with published measurements on 103 pairs, whatever face was measured, and the conduction offsets on 40, many of them derived from measured gaps. They were 0.91 and 0.93 eV off (root mean square). Half of the valence offsets were within 0.38 eV, but 19 missed by over 1 eV, and the worst by 3.9 eV. Sorted afterwards, those with a face that is said to be made neutral by a partly filled plane, or with a warning of a field, did no better than predicting no change, and those with a gap of over 6 eV were about 1.2 eV off. The work and the dipole are unchecked. About a fifth of the library was added after this comparison: most of its magnets, ordered alloys and semimetals, every crystal of over 24 atoms, and those with Pr, Nd or a noble gas.", "properties": {"valence offset": {"bar": "missed, with a mean error in a change of 0.92 eV, against a bar of 0.35 and 1.76 for predicting no change", "least_change_taken_as_resolved": "0.95 eV"}, "conduction offset": {"bar": "missed, with a mean error in a change of 0.70 eV, against a bar of 0.35 and 1.42 for predicting no change", "least_change_taken_as_resolved": "0.95 eV"}}}, "known_limit": "Where a line on other endings gives only their values, their warnings weren't printed. Such an ending may have a field, charge in its bands, next to no gap or rearranged atoms, as about half of those in a test of junctions did. Our DFT code often warns that a k-mesh, which is shifted off Γ, lacks the crystal's symmetry. For 107 bulk crystals with that warning, the HSE06 gaps were within 0.1 eV of VASP's. Its effect on the slabs is untested.", "warnings": ["AlP's bare levels, and so the dipole, are those of its partly filled plane, and may be far from a real surface's.", "Nothing tests whether the two crystals would react, or whether this interface could be grown. Other faces, endings or oxygen contents can give very different values."], "caution": "Some of these results are doubtful; see the notes after them.", "substrate": {"formula": "Sb2Se3", "space_group": "Pnma", "lattice_lengths_A": [11.993, 3.991, 11.636], "face": "(100)", "cells_in_the_ending": 1, "outer_planes_before_relaxing": "Se, SbSe at 0.9 Å, SbSe at 2.0 Å, SbSe at 3.0 Å", "hse06_gap_eV": 1.34, "spin_orbit_coupling_included": true, "bare_ionisation_energy_eV": 5.47, "bare_electron_affinity_eV": 4.13}, "film": {"formula": "AlP", "space_group": "F-43m", "lattice_lengths_A": [5.464, 5.464, 5.464], "face": "(100)", "cells_in_the_ending": 2, "outer_planes_before_relaxing": "Al, P₂ at 1.4 Å, Al₂ at 2.7 Å", "hse06_gap_eV": 2.27, "spin_orbit_coupling_included": false, "bare_ionisation_energy_eV": 6.22, "bare_electron_affinity_eV": 3.95}, "fit": "6 cells of AlP(100) on 2 of Sb₂Se₃(100), with [011] along [010], in 92.9 Å² and 164 atoms; the film is strained by +3.3% and +0.4% in the plane and −1.8% along its normal", "values": {"valence_offset_eV": -0.04, "conduction_offset_eV": 0.89, "work_of_separation_J_per_m2": 0.5, "shortest_distance_across_A": 2.46, "interface_dipole_eV": 0.71, "alignment": "between types I and II, as the two valence edges are nearly level"}, "standard_errors": {}, "definitions": {"valence_offset_eV": "The film's valence edge less the substrate's.", "conduction_offset_eV": "The film's conduction edge less the substrate's.", "work_of_separation_J_per_m2": "The energy to part the interface into two relaxed slabs, with the film still strained.", "shortest_distance_across_A": "The shortest distance between an atom of the substrate and one of the film.", "interface_dipole_eV": "How far joining raises the film's levels against the substrate's, from where a common vacuum level puts them."}, "search": ["the learned potential PET-MAD, with D3's dispersion, relaxed 32 placings of 2 pairs of endings, and has a work of separation of 0.50 J/m² for this one", "Sb₂Se₃ ends, before relaxing and in one cell of its face, in Se, SbSe at 0.9 Å, SbSe at 2.0 Å, SbSe at 3.0 Å", "AlP(100) is made neutral by a partly filled outer plane, and ends, before relaxing and in 2 cells of its face, in Al, P₂ at 1.4 Å, Al₂ at 2.7 Å"], "other_endings": ["in the same DFT with AlP ending in P, Al₂ at 1.4 Å, P₂ at 2.7 Å, which ranks 0.16 J/m² behind: valence offset −1.46 eV, conduction offset −0.54 eV, dipole +0.46 eV and work of separation 0.64 J/m²"], "bonding": "shortest distance across 2.46 Å (Al–Se, the film's atom first); contacts within 1.17 times their covalent radii and 0.7 Å of both atoms' shortest: Al–Se 3.2 per nm² at 2.46–2.61 Å", "structure": {"cell_A": [[-7.983, 0.0, 0.0], [-3.991, -11.636, 0.0], [0.0, 0.0, 56.0]], "symbols": "Se Sb Se Se Sb Sb Se Se Sb Se Se Sb Se Se Sb Sb Se Se Sb Se Se Sb Se Se Sb Sb Se Se Sb Se Se Sb Se Se Sb Sb Se Se Sb Se Se Sb Se Se Sb Sb Se Se Sb Se Se Sb Se Se Sb Sb Se Se Sb Se Se Sb Se Se Sb Sb Se Se Sb Se Se Sb Se Se Sb Sb Se Se Sb Se Al P P Al Al P P Al Al P P Al Al P P Al Al P P Al Al P P Al Al P P Al Al P P Al Al P P Al Al P P Al Al P P Al Al P P Al Al P P Al Al P P Al Al P P Al Al P P Al Al P P Al Al P P Al Al P P Al Al P P Al Al P P Al", "substrate_atoms": 80, "positions_from_the_learned_potential_A": [[-6.99, -9.42, 7.18], [-5.0, -11.11, 8.06], [-5.0, -6.36, 8.0], [-6.99, -1.55, 9.18], [-6.99, -7.59, 9.24], [-4.99, -3.76, 10.16], [-4.99, -10.14, 10.43], [-6.99, -5.22, 11.26], [-6.99, -0.42, 11.51], [-4.99, -2.25, 12.33], [-6.99, -8.07, 13.29], [-4.99, -6.26, 14.07], [-4.99, -11.0, 14.28], [-6.99, -4.33, 15.17], [-6.99, -9.64, 15.45], [-4.99, -2.0, 16.17], [-4.99, -7.3, 16.45], [-6.99, -0.63, 17.34], [-6.99, -5.38, 17.55], [-4.99, -3.57, 18.33], [-6.99, -9.39, 19.28], [-4.99, -11.2, 20.06], [-4.99, -6.45, 20.27], [-6.99, -1.49, 21.16], [-6.99, -7.81, 21.44], [-4.99, -3.82, 22.16], [-4.99, -10.15, 22.44], [-6.99, -5.18, 23.33], [-6.99, -0.44, 23.55], [-4.99, -2.25, 24.33], [-6.96, -8.02, 25.36], [-5.02, -6.3, 26.08], [-4.96, -11.0, 26.29], [-6.97, -4.34, 27.3], [-6.94, -9.73, 27.5], [-4.98, -1.8, 28.24], [-4.98, -7.35, 28.51], [-6.97, -0.39, 29.36], [-6.97, -5.53, 29.8], [-4.94, -3.62, 30.31], [-10.98, -9.42, 7.18], [-8.99, -11.11, 8.06], [-8.99, -6.36, 8.0], [-2.99, -1.55, 9.18], [-3.0, -7.59, 9.24], [-8.99, -3.76, 10.16], [-8.98, -10.14, 10.43], [-3.0, -5.22, 11.26], [-3.0, -0.42, 11.51], [-1.0, -2.25, 12.33], [-2.99, -8.07, 13.29], [-8.98, -6.26, 14.07], [-8.98, -11.0, 14.28], [-2.99, -4.33, 15.17], [-10.98, -9.64, 15.45], [-1.0, -2.0, 16.17], [-8.98, -7.3, 16.45], [-2.99, -0.63, 17.34], [-2.99, -5.38, 17.55], [-8.98, -3.57, 18.33], [-10.98, -9.39, 19.28], [-8.98, -11.2, 20.06], [-8.98, -6.45, 20.27], [-2.99, -1.49, 21.16], [-2.99, -7.81, 21.44], [-8.98, -3.82, 22.16], [-8.98, -10.15, 22.44], [-2.99, -5.18, 23.33], [-2.99, -0.44, 23.55], [-1.0, -2.25, 24.33], [-2.97, -7.98, 25.29], [-8.87, -6.06, 26.18], [-8.96, -10.98, 26.28], [-2.93, -4.16, 27.13], [-10.97, -9.55, 27.41], [-1.13, -2.16, 28.14], [-8.94, -7.33, 28.51], [-2.96, -0.61, 29.37], [-2.98, -5.53, 29.48], [-8.99, -3.64, 30.36], [-4.97, -1.82, 48.62], [-10.77, -9.58, 48.82], [-7.16, -1.82, 48.81], [-6.96, -11.52, 47.42], [-10.96, -11.52, 47.43], [-4.97, -11.51, 46.08], [-8.96, -11.55, 46.08], [-4.97, -9.59, 44.7], [-8.96, -9.59, 44.73], [-10.96, -9.59, 43.4], [-6.97, -1.84, 43.4], [-2.97, -7.65, 42.04], [-10.96, -11.53, 42.04], [-4.97, -11.53, 40.72], [-8.96, -11.53, 40.72], [-4.97, -1.84, 39.35], [-8.96, -9.59, 39.35], [-10.96, -9.59, 38.03], [-6.97, -1.84, 38.03], [-2.98, -7.66, 36.63], [-10.96, -11.53, 36.68], [-4.95, -11.51, 35.41], [-8.97, -11.51, 35.42], [-4.93, -9.76, 33.82], [-8.99, -9.76, 33.83], [-10.95, -9.54, 32.46], [-6.95, -2.1, 32.79], [-6.91, -0.09, 31.8], [-8.97, -5.7, 48.62], [-2.79, -1.82, 48.82], [-3.17, -5.7, 48.81], [-6.96, -3.76, 47.42], [-2.98, -3.76, 47.43], [-4.97, -3.75, 46.08], [-8.96, -3.79, 46.08], [-4.97, -1.83, 44.7], [-0.98, -1.83, 44.73], [-2.97, -1.84, 43.4], [-2.97, -5.71, 43.4], [-6.97, -11.53, 42.04], [-2.97, -3.77, 42.04], [-4.97, -3.78, 40.72], [-8.96, -3.78, 40.72], [-8.96, -5.71, 39.35], [-0.98, -1.84, 39.35], [-2.97, -1.84, 38.03], [-2.97, -5.71, 38.03], [-6.96, -11.53, 36.67], [-2.97, -3.77, 36.69], [-4.96, -3.77, 35.42], [-8.97, -3.77, 35.41], [-4.97, -1.81, 34.06], [-0.97, -1.81, 34.05], [-2.97, -1.5, 32.82], [-2.98, -5.78, 32.59], [-3.03, -3.56, 32.0], [-4.97, -9.58, 48.62], [-6.78, -5.7, 48.82], [-7.16, -9.58, 48.81], [-2.97, -7.64, 47.42], [-6.97, -7.64, 47.43], [-8.96, -7.63, 46.08], [-4.97, -7.67, 46.08], [-8.96, -5.71, 44.7], [-4.97, -5.71, 44.73], [-6.97, -5.71, 43.4], [-6.97, -9.59, 43.4], [-6.97, -3.77, 42.04], [-6.97, -7.65, 42.04], [-8.96, -7.65, 40.72], [-4.97, -7.65, 40.72], [-4.97, -9.59, 39.35], [-4.97, -5.71, 39.35], [-6.97, -5.71, 38.03], [-6.97, -9.59, 38.03], [-6.97, -3.78, 36.68], [-6.96, -7.66, 36.67], [-8.92, -7.69, 35.23], [-5.01, -7.69, 35.22], [-9.02, -5.61, 33.96], [-4.92, -5.61, 33.96], [-6.97, -5.56, 32.7], [-6.96, -9.75, 32.52], [-6.96, -7.71, 33.4]], "relaxed_positions_A": [[-6.99, -9.42, 7.18], [-5.0, -11.11, 8.06], [-5.0, -6.36, 8.0], [-6.99, -1.55, 9.18], [-6.99, -7.59, 9.24], [-4.99, -3.76, 10.16], [-4.99, -10.14, 10.43], [-6.99, -5.22, 11.26], [-6.99, -0.42, 11.51], [-4.99, -2.25, 12.33], [-6.99, -8.07, 13.29], [-4.99, -6.26, 14.07], [-4.99, -11.0, 14.28], [-6.99, -4.33, 15.17], [-6.99, -9.64, 15.45], [-4.99, -2.0, 16.17], [-4.99, -7.3, 16.45], [-6.99, -0.63, 17.34], [-6.99, -5.38, 17.55], [-4.99, -3.57, 18.33], [-6.99, -9.39, 19.28], [-4.99, -11.2, 20.06], [-4.99, -6.45, 20.27], [-6.99, -1.49, 21.16], [-6.99, -7.81, 21.44], [-4.99, -3.82, 22.16], [-4.99, -10.15, 22.44], [-6.99, -5.18, 23.33], [-6.99, -0.44, 23.55], [-4.99, -2.25, 24.33], [-6.97, -8.06, 25.36], [-5.0, -6.39, 26.05], [-4.96, -11.02, 26.26], [-6.97, -4.34, 27.26], [-6.94, -9.81, 27.52], [-4.99, -1.84, 28.27], [-4.95, -7.37, 28.49], [-6.96, -0.39, 29.37], [-6.98, -5.52, 29.78], [-4.96, -3.61, 30.36], [-10.98, -9.42, 7.18], [-8.99, -11.11, 8.06], [-8.99, -6.36, 8.0], [-2.99, -1.55, 9.18], [-3.0, -7.59, 9.24], [-8.99, -3.76, 10.16], [-8.98, -10.14, 10.43], [-3.0, -5.22, 11.26], [-3.0, -0.42, 11.51], [-1.0, -2.25, 12.33], [-2.99, -8.07, 13.29], [-8.98, -6.26, 14.07], [-8.98, -11.0, 14.28], [-2.99, -4.33, 15.17], [-10.98, -9.64, 15.45], [-1.0, -2.0, 16.17], [-8.98, -7.3, 16.45], [-2.99, -0.63, 17.34], [-2.99, -5.38, 17.55], [-8.98, -3.57, 18.33], [-10.98, -9.39, 19.28], [-8.98, -11.2, 20.06], [-8.98, -6.45, 20.27], [-2.99, -1.49, 21.16], [-2.99, -7.81, 21.44], [-8.98, -3.82, 22.16], [-8.98, -10.15, 22.44], [-2.99, -5.18, 23.33], [-2.99, -0.44, 23.55], [-1.0, -2.25, 24.33], [-2.97, -8.03, 25.25], [-8.83, -6.07, 26.18], [-8.95, -11.0, 26.26], [-2.93, -4.12, 27.13], [-10.96, -9.56, 27.4], [-1.13, -2.23, 28.11], [-8.96, -7.33, 28.5], [-2.95, -0.62, 29.33], [-2.99, -5.52, 29.48], [-8.97, -3.62, 30.39], [-4.98, -1.8, 48.63], [-10.77, -9.56, 48.84], [-7.16, -1.8, 48.83], [-6.97, -11.5, 47.44], [-10.96, -11.5, 47.44], [-4.98, -11.49, 46.1], [-8.97, -11.53, 46.1], [-4.97, -9.57, 44.72], [-8.97, -9.57, 44.75], [-10.96, -9.57, 43.42], [-6.97, -1.82, 43.42], [-2.98, -7.63, 42.05], [-10.96, -11.51, 42.05], [-4.97, -11.51, 40.74], [-8.96, -11.51, 40.74], [-4.97, -1.81, 39.37], [-8.97, -9.57, 39.37], [-10.96, -9.57, 38.05], [-6.97, -1.82, 38.05], [-2.98, -7.64, 36.65], [-10.96, -11.51, 36.7], [-4.96, -11.49, 35.42], [-8.98, -11.49, 35.43], [-4.94, -9.75, 33.83], [-8.99, -9.74, 33.83], [-10.95, -9.51, 32.45], [-6.96, -2.08, 32.79], [-6.91, -0.06, 31.81], [-8.97, -5.68, 48.63], [-2.79, -1.8, 48.84], [-3.17, -5.68, 48.83], [-6.97, -3.74, 47.44], [-2.98, -3.74, 47.44], [-4.98, -3.73, 46.1], [-8.97, -3.77, 46.1], [-4.97, -1.81, 44.72], [-0.98, -1.81, 44.75], [-2.98, -1.82, 43.42], [-2.98, -5.69, 43.42], [-6.97, -11.51, 42.05], [-2.98, -3.75, 42.05], [-4.97, -3.76, 40.74], [-8.96, -3.76, 40.74], [-8.97, -5.69, 39.37], [-0.98, -1.81, 39.37], [-2.98, -1.82, 38.05], [-2.98, -5.69, 38.05], [-6.97, -11.51, 36.68], [-2.98, -3.75, 36.71], [-4.96, -3.75, 35.42], [-8.98, -3.74, 35.42], [-4.98, -1.78, 34.07], [-0.97, -1.78, 34.06], [-2.98, -1.46, 32.81], [-2.99, -5.77, 32.58], [-3.03, -3.53, 32.02], [-4.98, -9.56, 48.63], [-6.78, -5.68, 48.84], [-7.16, -9.56, 48.83], [-2.98, -7.62, 47.44], [-6.97, -7.62, 47.44], [-8.97, -7.61, 46.1], [-4.98, -7.65, 46.1], [-8.97, -5.69, 44.72], [-4.97, -5.69, 44.75], [-6.97, -5.69, 43.42], [-6.97, -9.57, 43.42], [-6.97, -3.75, 42.05], [-6.97, -7.63, 42.05], [-8.96, -7.63, 40.74], [-4.97, -7.63, 40.74], [-4.97, -9.57, 39.37], [-4.97, -5.69, 39.37], [-6.97, -5.69, 38.05], [-6.97, -9.57, 38.05], [-6.97, -3.76, 36.69], [-6.97, -7.64, 36.68], [-8.93, -7.66, 35.23], [-5.01, -7.67, 35.23], [-9.03, -5.59, 33.96], [-4.93, -5.59, 33.96], [-6.98, -5.54, 32.69], [-6.97, -9.74, 32.51], [-6.97, -7.7, 33.4]], "largest_force_eV_per_A": 0.047}, "notes_on_the_results": {"warnings": ["The interface has rearranged, moving an atom of Al in AlP by 2.1 Å. The work includes that, and another search could end elsewhere."]}, "run_times": ["structure search with the learned potential PET-MAD and D3 (164 atoms): 303 s on 16 vCPUs (Intel Xeon).", "r²SCAN+rVV10 potentials and edges of a bulk crystal in our DFT code, 2 runs (2 to 20 atoms): 12 to 27 s each on 16 vCPUs (AMD EPYC).", "HSE06 band edges of a bulk crystal in our DFT code, 2 runs (2 to 20 atoms): 4 to 43 s each on 16 vCPUs (AMD EPYC).", "r²SCAN+rVV10 relaxation of a slab in our DFT code, 5 runs (80 to 164 atoms): 38 to 670 s each on 16 vCPUs (AMD EPYC, Intel Xeon).", "r²SCAN+rVV10 single point of a slab in our DFT code, 5 runs (80 to 164 atoms): 37 to 334 s each on 16 vCPUs (AMD EPYC, Intel Xeon)."]}